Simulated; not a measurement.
{"formula": "Zr3Mn2Al", "space_group": "P4/mmm", "property": "Bader charges", "method": {"name": "r²SCAN, with Bader's analysis of the density", "program": "our DFT code", "known_error": "In our tests on over 100 crystals, our DFT code's and VASP's mean charges of an element differed by 0.01 e in the median, and by about 0.3 e at most, in perchlorates, where our DFT code's match a calculation with all the electrons."}, "notes": ["Sites are numbered by element in the order of the structure's list, and are given only where an element's atoms differ by 0.05 e or more.", "A Bader charge is not an oxidation state: in a salt it's usually smaller, and in an alloy it also counts how the atoms share the space.", "Our own script averages the atoms' charges, and gives any maximum of the density on a bond between two like atoms of a non-metal or metalloid to those atoms.", "Electrons between the atoms, as in an electride, count as an atom's unless the density has a maximum there.", "The remaining notes are on the crystal's structure and ground state.", "r²SCAN can give a metal moments that are too large, or that the real one lacks, and can choose the wrong order.", "r²SCAN's large moments on Mn made several metals' volumes over 5% too large in our tests."], "caution": "The crystal's structure or ground state is in some doubt; see the notes after the results.", "values": {"mean_charges_e": {"Zr": 0.75, "Mn": -0.69, "Al": -0.87}, "charges_of_unlike_sites_e": {"Zr1": 0.7, "Zr2": 0.77}, "mean_basin_volumes_Å3": {"Zr": 17.9, "Mn": 19.6, "Al": 21.2}}, "structure": {"cell": {"a": 3.068, "c": 12.122}, "sites": [["Zr", "1a", 0, 0, 0], ["Zr", "2g", 0, 0, 0.3314], ["Mn", "2h", 0.5, 0.5, 0.1654], ["Al", "1d", 0.5, 0.5, 0.5]], "relaxed_in": "r²SCAN", "starting_structure": "a guess, made by putting other elements into a known structure and scaling its cell"}, "ground_state": {"method": "r²SCAN", "program": "our DFT code", "energy_above_hull_meV_per_atom": 112, "magnetic_order": "antiferromagnetic"}, "notes_on_the_results": {"notes": ["The remaining notes are on the crystal's structure and ground state.", "The crystal's relaxation moved far from the starting structure."]}, "run_times": {"this_property": ["Our DFT code, r²SCAN single point with Bader charges (6 atoms, 768 k-points, spin-polarised): 69 s on 4 vCPUs (AMD EPYC)."]}}